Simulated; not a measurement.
{"material": "Pmn2₁ Cu₂CdSiS₄(110) on P4₂/mnm SnO₂(100)", "family": "junctions of semiconductors and insulators", "design": {"substrate": "SnO2", "film": "Cu2CdSiS4", "fit": 1}, "method": "One abrupt interface between two stoichiometric slabs in vacuum, at 0 K, with the film strained to the substrate. Indices are on the axes of each space group's standard setting. Each crystal was relaxed beforehand in r²SCAN+rVV10 in VASP. The learned potential PET-MAD ranked its faces and endings, and with D3 chose the arrangement, and but for magnetic metals and some other magnets set the film's thinning and inner displacements and each slab's far face, which DFT holds as they are. r²SCAN+rVV10 in our DFT code (PAW, 480 eV, dipole correction) relaxed up to 6 Å on each side of the interface, and the same atoms of each slab alone, for up to three pairs of endings. The values are those of the pair with the highest work of separation less the cost of its two cuts, which is the potential's less what the bare slabs gain in DFT. Band edges are those of the unstrained bulk crystals in HSE06, plus any spin–orbit shift from r²SCAN in VASP, lined up by the atoms' potentials in each slab's middle, and followed to the interface along any field there.", "check_against_measurements": {"summary": "The valence offsets were compared with published measurements on 103 pairs, whatever face was measured, and the conduction offsets on 40, many of them derived from measured gaps. They were 0.91 and 0.93 eV off (root mean square). Half of the valence offsets were within 0.38 eV, but 19 missed by over 1 eV, and the worst by 3.9 eV. Sorted afterwards, those with a face that is said to be made neutral by a partly filled plane, or with a warning of a field, did no better than predicting no change, and those with a gap of over 6 eV were about 1.2 eV off. The work and the dipole are unchecked. About a fifth of the library was added after this comparison: most of its magnets, ordered alloys and semimetals, every crystal of over 24 atoms, and those with Pr, Nd or a noble gas.", "properties": {"valence offset": {"bar": "missed, with a mean error in a change of 0.92 eV, against a bar of 0.35 and 1.76 for predicting no change", "least_change_taken_as_resolved": "0.95 eV"}, "conduction offset": {"bar": "missed, with a mean error in a change of 0.70 eV, against a bar of 0.35 and 1.42 for predicting no change", "least_change_taken_as_resolved": "0.95 eV"}}}, "warnings": ["Nothing tests how far the two crystals would react in time, or whether this interface could be grown. Other faces, endings or oxygen contents can give very different values."], "caution": "Some of these results are doubtful; see the notes after them.", "substrate": {"formula": "SnO2", "space_group": "P4_2/mnm", "lattice_lengths_A": [4.752, 4.752, 3.205], "face": "(100)", "cells_in_the_ending": 1, "outer_planes_before_relaxing": "O, Sn at 0.9 Å, O at 1.8 Å, O at 2.4 Å", "on_the_relaxed_bare_face": "each element's outermost atom lies at a depth of 0.0 Å for O and 1.0 Å for Sn", "hse06_gap_eV": 2.85, "r2scan_rvv10_gap_without_spin_orbit_coupling_eV": 1.75, "spin_orbit_coupling_included": true, "bare_ionisation_energy_eV": 9.29, "bare_electron_affinity_eV": 6.43}, "film": {"formula": "Cu2CdSiS4", "space_group": "Pmn2_1", "lattice_lengths_A": [7.579, 6.415, 6.223], "face": "(110)", "cells_in_the_ending": 1, "outer_planes_before_relaxing": "CdS, CuS at 0.4 Å, CuS at 1.2 Å, SiS at 1.7 Å", "on_the_relaxed_bare_face": "each element's outermost atom lies at a depth of 0.0 Å for S, 0.6 Å for Cd, 1.0 Å for Cu and 1.6 Å for Si", "note": "The lattice lengths are the unstrained crystal's, and the bare levels the strained film's.", "hse06_gap_eV": 2.36, "r2scan_rvv10_gap_without_spin_orbit_coupling_eV": 1.44, "spin_orbit_coupling_included": true, "bare_ionisation_energy_eV": 5.64, "bare_electron_affinity_eV": 3.28}, "fit": "1 cell of Cu₂CdSiS₄(110) on 4 of SnO₂(100), with [001] along [001], in 60.9 Å² and 176 atoms; the film is strained by +3.0% and −4.3% in the plane and +1.0% along its normal", "values": {"valence_offset_eV": 2.63, "conduction_offset_eV": 2.13, "work_of_separation_J_per_m2": 0.44, "shortest_distance_across_A": 2.12, "interface_dipole_eV": -1.02, "alignment": "staggered (type II), with the lower conduction edge in SnO₂ and the higher valence edge in Cu₂CdSiS₄"}, "standard_errors": {"valence_offset_eV": 0.2, "conduction_offset_eV": 0.2, "interface_dipole_eV": 0.2}, "definitions": {"valence_offset_eV": "The film's valence edge less the substrate's.", "conduction_offset_eV": "The film's conduction edge less the substrate's.", "work_of_separation_J_per_m2": "The energy to part the interface into two relaxed slabs, with the film still strained.", "shortest_distance_across_A": "The shortest distance between an atom of the substrate and one of the film.", "interface_dipole_eV": "How far joining raises the film's levels against the substrate's, from where a common vacuum level puts them.", "standard_errors": "Rough allowances for tied endings, a field in a slab, charge in r²SCAN's bands or a semimetal's gap on the k-mesh. They aren't statistical, and leave out the method's own error."}, "search": ["the learned potential PET-MAD, with D3's dispersion, relaxed 32 placings, and has a work of separation of 0.49 J/m² for this one", "SnO₂ ends, before relaxing and in one cell of its face, in O, Sn at 0.9 Å, O at 1.8 Å, O at 2.4 Å", "Cu₂CdSiS₄ ends, before relaxing and in one cell of its face, in CdS, CuS at 0.4 Å, CuS at 1.2 Å, SiS at 1.7 Å"], "other_endings": [], "bonding": "shortest distance across 2.12 Å (Cu–O, the film's atom first); contacts within 1.17 times their covalent radii and 0.7 Å of both atoms' shortest: Cu–O 1.6 per nm² at 2.12 Å, Cd–O 1.6 per nm² at 2.33 Å", "structure": {"cell_A": [[6.41, 0.0, 0.0], [0.0, 9.504, 0.0], [0.0, 0.0, 57.6]], "symbols": "O Sn O O Sn O O Sn O O Sn O O Sn O O Sn O O Sn O O Sn O O Sn O O Sn O O Sn O O Sn O O Sn O O Sn O O Sn O O Sn O O Sn O O Sn O O Sn O O Sn O O Sn O O Sn O O Sn O O Sn O O Sn O O Sn O O Sn O O Sn O O Sn O O Sn O O Sn O O Sn O Cd S Cu S Cu S Si S S Si S Cu S Cu S Cd Cd S Cu S Cu S Si S S Si S Cu S Cu S Cd Cd S Cu S Cu S Si S S Si S Cu S Cu S Cd Cd S Cu S Cu S Si S S Si S Cu S Cu S Cd Cd S Cu S Cu S Si S S Si S Cu S Cu S Cd", "substrate_atoms": 96, "positions_from_the_learned_potential_A": [[6.41, 1.73, 6.69], [1.6, 2.32, 7.73], [0.0, 3.43, 8.58], [1.6, 0.97, 9.24], [6.41, 0.01, 10.13], [1.6, 3.82, 11.03], [0.0, 1.45, 11.59], [1.6, 2.38, 12.5], [0.0, 3.3, 13.42], [1.6, 0.92, 13.95], [0.0, 0.0, 14.88], [1.6, 3.83, 15.8], [0.0, 1.45, 16.33], [1.6, 2.38, 17.25], [0.0, 3.3, 18.17], [1.6, 0.92, 18.7], [0.0, 0.0, 19.63], [1.6, 3.83, 20.57], [0.0, 1.43, 21.12], [1.6, 2.36, 22.0], [6.4, 3.34, 22.89], [1.59, 1.05, 23.57], [6.38, 9.47, 24.48], [1.61, 3.94, 25.31], [6.41, 6.48, 6.69], [1.6, 7.07, 7.73], [0.0, 8.18, 8.58], [1.6, 5.72, 9.24], [6.41, 4.76, 10.13], [1.6, 8.57, 11.03], [0.0, 6.2, 11.59], [1.6, 7.13, 12.5], [0.0, 8.05, 13.42], [1.6, 5.68, 13.95], [0.0, 4.75, 14.88], [1.6, 8.58, 15.8], [0.0, 6.2, 16.33], [1.6, 7.13, 17.25], [0.0, 8.05, 18.17], [1.6, 5.68, 18.7], [0.0, 4.75, 19.63], [1.6, 8.59, 20.56], [0.01, 6.18, 21.14], [1.6, 7.16, 22.0], [0.0, 8.09, 22.95], [1.62, 5.85, 23.63], [0.02, 4.73, 24.3], [1.6, 8.92, 25.52], [3.2, 1.73, 6.69], [4.81, 2.32, 7.73], [3.2, 3.43, 8.58], [4.81, 0.97, 9.24], [3.2, 0.01, 10.13], [4.81, 3.82, 11.03], [3.2, 1.45, 11.59], [4.81, 2.38, 12.5], [3.2, 3.3, 13.42], [4.81, 0.92, 13.95], [3.2, 0.0, 14.88], [4.81, 3.83, 15.8], [3.2, 1.45, 16.33], [4.81, 2.38, 17.25], [3.2, 3.3, 18.17], [4.81, 0.92, 18.7], [3.2, 0.0, 19.63], [4.81, 3.83, 20.56], [3.2, 1.43, 21.12], [4.81, 2.36, 21.99], [3.22, 3.34, 22.91], [4.8, 1.07, 23.59], [3.18, 9.44, 24.39], [4.87, 4.27, 25.5], [3.2, 6.48, 6.69], [4.81, 7.07, 7.73], [3.2, 8.18, 8.58], [4.81, 5.72, 9.24], [3.2, 4.76, 10.13], [4.81, 8.57, 11.03], [3.2, 6.2, 11.59], [4.81, 7.13, 12.5], [3.2, 8.05, 13.42], [4.81, 5.68, 13.95], [3.2, 4.75, 14.88], [4.81, 8.58, 15.8], [3.2, 6.2, 16.33], [4.81, 7.13, 17.25], [3.2, 8.05, 18.17], [4.81, 5.68, 18.7], [3.2, 4.75, 19.63], [4.81, 8.59, 20.56], [3.2, 6.19, 21.13], [4.81, 7.16, 21.99], [3.2, 8.08, 22.9], [4.82, 5.79, 23.5], [3.23, 4.73, 24.35], [4.75, 8.76, 25.42], [4.92, 6.73, 50.3], [2.56, 7.06, 50.91], [1.85, 5.18, 49.93], [6.15, 4.57, 50.35], [4.89, 0.67, 49.08], [2.81, 0.78, 49.75], [2.07, 8.38, 49.29], [6.32, 8.44, 49.17], [3.17, 3.95, 48.62], [5.31, 4.06, 48.46], [6.17, 2.17, 48.04], [2.07, 2.01, 47.99], [2.89, 7.73, 47.38], [5.18, 7.58, 47.34], [5.84, 5.42, 46.88], [1.98, 5.4, 46.86], [5.16, 1.45, 45.84], [2.64, 1.45, 45.86], [1.98, 8.81, 45.54], [6.11, 8.64, 45.45], [5.18, 4.68, 44.82], [2.9, 4.67, 44.6], [2.06, 2.74, 44.26], [6.33, 2.83, 44.1], [3.12, 7.95, 43.74], [5.26, 8.04, 43.58], [6.1, 6.11, 43.24], [1.98, 6.09, 43.02], [2.91, 2.13, 42.39], [5.19, 1.97, 42.3], [5.84, 9.31, 41.97], [1.98, 9.31, 41.93], [5.19, 5.43, 40.96], [2.64, 5.43, 40.93], [1.98, 3.27, 40.59], [6.11, 3.1, 40.51], [5.18, 8.65, 39.87], [2.9, 8.63, 39.65], [2.06, 6.7, 39.31], [6.33, 6.79, 39.15], [3.12, 2.42, 38.79], [5.26, 2.5, 38.63], [6.1, 0.57, 38.29], [1.98, 0.55, 38.08], [2.91, 6.1, 37.44], [5.19, 5.93, 37.35], [5.84, 3.78, 37.02], [1.98, 3.77, 36.98], [5.19, 9.4, 36.02], [2.64, 9.39, 35.98], [1.98, 7.24, 35.65], [6.11, 7.07, 35.56], [5.18, 3.11, 34.93], [2.9, 3.1, 34.71], [2.06, 1.17, 34.37], [6.33, 1.26, 34.21], [3.12, 6.38, 33.85], [5.26, 6.47, 33.69], [6.1, 4.54, 33.35], [1.98, 4.52, 33.13], [2.91, 0.56, 32.49], [5.19, 0.39, 32.41], [5.82, 7.73, 32.07], [1.92, 7.78, 32.14], [5.21, 3.82, 31.02], [2.65, 3.78, 31.09], [2.02, 1.6, 30.55], [6.11, 1.48, 30.57], [5.24, 7.0, 29.98], [2.94, 7.1, 29.96], [2.13, 5.18, 29.55], [6.41, 5.15, 29.19], [3.14, 0.9, 28.66], [5.32, 0.75, 28.68], [6.06, 8.33, 28.34], [1.76, 8.65, 28.81], [3.14, 4.78, 27.76], [5.22, 3.97, 27.59], [5.95, 1.92, 27.02], [1.9, 2.69, 27.23]], "relaxed_positions_A": [[6.41, 1.73, 6.69], [1.6, 2.32, 7.73], [0.0, 3.43, 8.58], [1.6, 0.97, 9.24], [6.41, 0.01, 10.13], [1.6, 3.82, 11.03], [0.0, 1.45, 11.59], [1.6, 2.38, 12.5], [0.0, 3.3, 13.42], [1.6, 0.92, 13.95], [0.0, 0.0, 14.88], [1.6, 3.83, 15.8], [0.0, 1.45, 16.33], [1.6, 2.38, 17.25], [0.0, 3.3, 18.17], [1.6, 0.92, 18.7], [0.0, 0.0, 19.63], [1.6, 3.82, 20.55], [0.0, 1.43, 21.1], [1.61, 2.37, 22.01], [6.4, 3.36, 22.85], [1.59, 1.06, 23.57], [6.37, 9.47, 24.5], [1.62, 3.87, 25.25], [6.41, 6.48, 6.69], [1.6, 7.07, 7.73], [0.0, 8.18, 8.58], [1.6, 5.72, 9.24], [6.41, 4.76, 10.13], [1.6, 8.57, 11.03], [0.0, 6.2, 11.59], [1.6, 7.13, 12.5], [0.0, 8.05, 13.42], [1.6, 5.68, 13.95], [0.0, 4.75, 14.88], [1.6, 8.58, 15.8], [0.0, 6.2, 16.33], [1.6, 7.13, 17.25], [0.0, 8.05, 18.17], [1.6, 5.68, 18.7], [0.0, 4.75, 19.63], [1.6, 8.58, 20.54], [0.01, 6.19, 21.12], [1.6, 7.16, 22.0], [0.0, 8.12, 22.93], [1.63, 5.85, 23.62], [0.03, 4.72, 24.3], [1.6, 8.87, 25.49], [3.2, 1.73, 6.69], [4.81, 2.32, 7.73], [3.2, 3.43, 8.58], [4.81, 0.97, 9.24], [3.2, 0.01, 10.13], [4.81, 3.82, 11.03], [3.2, 1.45, 11.59], [4.81, 2.38, 12.5], [3.2, 3.3, 13.42], [4.81, 0.92, 13.95], [3.2, 0.0, 14.88], [4.81, 3.83, 15.8], [3.2, 1.45, 16.33], [4.81, 2.38, 17.25], [3.2, 3.3, 18.17], [4.81, 0.92, 18.7], [3.2, 0.0, 19.63], [4.81, 3.82, 20.54], [3.2, 1.43, 21.11], [4.81, 2.36, 21.99], [3.22, 3.36, 22.89], [4.79, 1.08, 23.59], [3.18, 9.43, 24.4], [4.89, 4.23, 25.48], [3.2, 6.48, 6.69], [4.81, 7.07, 7.73], [3.2, 8.18, 8.58], [4.81, 5.72, 9.24], [3.2, 4.76, 10.13], [4.81, 8.57, 11.03], [3.2, 6.2, 11.59], [4.81, 7.13, 12.5], [3.2, 8.05, 13.42], [4.81, 5.68, 13.95], [3.2, 4.75, 14.88], [4.81, 8.58, 15.8], [3.2, 6.2, 16.33], [4.81, 7.13, 17.25], [3.2, 8.05, 18.17], [4.81, 5.68, 18.7], [3.2, 4.75, 19.63], [4.81, 8.58, 20.54], [3.2, 6.19, 21.11], [4.81, 7.16, 22.0], [3.19, 8.11, 22.87], [4.82, 5.79, 23.5], [3.24, 4.73, 24.37], [4.75, 8.71, 25.38], [4.93, 6.69, 50.27], [2.57, 7.02, 50.88], [1.86, 5.14, 49.89], [6.16, 4.54, 50.32], [4.9, 0.64, 49.05], [2.82, 0.74, 49.71], [2.08, 8.34, 49.26], [6.32, 8.41, 49.13], [3.17, 3.91, 48.59], [5.32, 4.03, 48.43], [6.18, 2.14, 48.01], [2.08, 1.98, 47.96], [2.89, 7.69, 47.35], [5.19, 7.55, 47.31], [5.85, 5.38, 46.85], [1.99, 5.37, 46.83], [5.16, 1.41, 45.81], [2.64, 1.42, 45.83], [1.99, 8.78, 45.51], [6.12, 8.61, 45.42], [5.19, 4.65, 44.79], [2.91, 4.64, 44.57], [2.07, 2.7, 44.23], [6.34, 2.79, 44.07], [3.13, 7.92, 43.71], [5.27, 8.0, 43.55], [6.11, 6.08, 43.21], [1.99, 6.05, 42.99], [2.92, 2.1, 42.36], [5.19, 1.93, 42.27], [5.85, 9.28, 41.93], [1.98, 9.28, 41.89], [5.19, 5.4, 40.93], [2.65, 5.39, 40.89], [1.99, 3.24, 40.56], [6.12, 3.07, 40.47], [5.19, 8.62, 39.84], [2.91, 8.6, 39.62], [2.07, 6.67, 39.28], [6.34, 6.76, 39.12], [3.13, 2.38, 38.76], [5.27, 2.47, 38.6], [6.11, 0.54, 38.26], [1.99, 0.52, 38.04], [2.92, 6.07, 37.41], [5.19, 5.9, 37.32], [5.85, 3.75, 36.99], [1.98, 3.74, 36.95], [5.19, 9.37, 35.98], [2.65, 9.36, 35.95], [1.99, 7.21, 35.61], [6.12, 7.04, 35.53], [5.19, 3.08, 34.89], [2.91, 3.06, 34.67], [2.07, 1.13, 34.33], [6.34, 1.22, 34.17], [3.13, 6.35, 33.81], [5.27, 6.43, 33.65], [6.11, 4.5, 33.31], [1.99, 4.48, 33.1], [2.92, 0.53, 32.46], [5.19, 0.36, 32.37], [5.83, 7.7, 32.04], [1.91, 7.75, 32.13], [5.19, 3.8, 31.02], [2.65, 3.74, 31.05], [2.0, 1.55, 30.52], [6.1, 1.46, 30.52], [5.22, 6.95, 29.95], [2.93, 7.07, 29.94], [2.12, 5.14, 29.52], [6.4, 5.1, 29.17], [3.13, 0.86, 28.62], [5.32, 0.7, 28.65], [6.06, 8.28, 28.31], [1.78, 8.61, 28.78], [3.13, 4.72, 27.73], [5.24, 3.94, 27.55], [5.94, 1.87, 26.95], [1.88, 2.64, 27.22]], "largest_force_eV_per_A": 0.011}, "notes_on_the_results": {"warnings": ["In r²SCAN's narrower gaps the two crystals' bands overlap, so charge that passes between them may make the offsets too small."]}, "run_times": ["structure search with the learned potential PET-MAD and D3 (176 atoms): 300 s on 16 vCPUs (Intel Xeon).", "r²SCAN+rVV10 potentials and edges of a bulk crystal in our DFT code, 2 runs (6 to 16 atoms): 6 to 8 s each on 16 vCPUs (AMD EPYC, Intel Xeon).", "HSE06 band edges of a bulk crystal in our DFT code, 2 runs (6 to 16 atoms): 5 to 22 s each on 16 vCPUs (AMD EPYC).", "r²SCAN+rVV10 relaxation of a slab in our DFT code, 3 runs (80 to 176 atoms): 99 to 615 s each on 16 vCPUs (AMD EPYC).", "r²SCAN+rVV10 single point of a slab in our DFT code, 3 runs (80 to 176 atoms): 58 to 307 s each on 16 vCPUs (AMD EPYC, Intel Xeon)."]}